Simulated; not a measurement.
{"reaction": "CoCp(CO) + Si(OH)2(OSiH3)2 → CoH(OSi(OH)(OSiH3)2)Cp(CO)", "site": "Si(OH)2(OSiH3)2 stands for a geminal silanol. The surface is silica.", "fragment": "CoCp(CO) is a fragment of the precursor CoCp(CO)2, and the cost of making it is left out.", "what": "Oxidative addition. It breaks H–O, and makes Co–H and Co–O.", "abbreviations": {"Cp": "cyclopentadienyl, C5H5"}, "about": "In area-selective deposition, unwanted growth often starts at a few sites or flaws of the surface that should stay bare. This is one first reaction at such a site, of a precursor, a fragment of one, an inhibitor, a co-reactant or a by-product. The second reactant is a small molecule that stands for one site of a surface, and its other groups only cap the bonds that would go on into the solid. It's free in the gas, so it lacks the solid's stiffness, crowding and neighbouring sites, and a cap that bends round and binds can set a value or a trend. Each molecule is taken as a monomer, though some dimerise, as many of Al's do. The entropies and rates are those of two free molecules, so they don't give a chance of sticking to a surface. The reaction was listed by rule, so the same pair may react faster in another way, and its molecules may never have been made. A complex may be held by a cap, and needn't be the lowest. Formulas show which atoms were joined at the start, and no multiple bonds.", "method": {"program": "PySCF 2.15.1, in Gaussian basis sets with density fitting. Elements beyond Kr have scalar-relativistic core potentials, and lighter ones no relativity.", "search": "The learned potential OrbMol-v2 searched each molecule's shapes, conformers and spins. It sought the path from random guesses with the bonds half made, and by drawing the free molecules together, and followed each saddle down on both sides. Isomers of one complex are taken to interconvert freely.", "structures": "The lowest few forms of each molecule and the lowest path's saddles were relaxed in ωB97X-D3(BJ), in def2-TZVP with def2-SVP on C and H. So were that path's intermediates, and the reactants' complex and the deepest one where the potential binds them by over 34 kJ/mol, in one whole spin. That functional also gave the harmonic vibrations (by finite differences), the dipoles, the Mayer bond orders and the Hirshfeld charges, whose free atoms are spherical, spin-restricted Hartree–Fock ones.", "energies": "Single points on those structures in def2-TZVPD, with no counterpoise correction. ωB97M-V is the main method, and each molecule has the spin that is lowest in it. Open shells are unrestricted, and so is a singlet saddle, pair's complex or molecule with a partly filled d shell, where ωB97X-D3(BJ) finds that lower. Those states were tested for stability only in that functional, from which the others start. The d⁰ molecules of Cr, Ru and Os were tested too, unless a doubt says otherwise, but are taken as open shells only where all four functionals prefer that by 8 kJ/mol or more, since exact exchange favours it. Other singlet molecules are restricted and untested. r²SCAN has no exact exchange, and usually puts barriers too low. Spin–orbit coupling is left out, but for the levels of free O, OH and halogen atoms, which are from separate first-order PBE0 runs in our DFT code.", "thermal_terms": "Ideal gases at 1 bar, of rigid rotors with unscaled harmonic vibrations, each in one conformer. The entropy of modes under about 100 cm⁻¹ is damped by Grimme's formula. All the methods share these terms.", "rates": "Transition-state theory from the free reactants over each saddle, with Eckart's tunnelling. That is in series with their meeting, as hard spheres 5 Å across, and with the products' parting, by detailed balance with such a meeting (or for a single product, with its falling apart at kT/h). They're forward rates, in the limit of high pressure, with any complex in a steady state. An error of 10 kJ/mol changes one eightfold at 300 °C. The shared entropies' error can be tenfold too, and isn't in the spread."}, "known_errors": ["Against measurements on small molecules, ωB97M-V missed three of our five marks. Its reaction enthalpies are off by 7 kJ/mol on average (8%) in 27 cases with no transition metal, which passed, and by 20 (24%) in 14 with one, which missed. Its 16 rates of abstraction are off threefold on average, which passed. Its 12 other rates are off twentyfold, and their changes between like cases by 106%, which missed. The worst are its only two of transition metals: Ti(NMe2)4 with NH3 is ten million times too slow, for no known reason, and Fe(CO)4 with H2, which changes spin, 20,000 times too fast. Its 20 activation energies are off by 7 kJ/mol (42%), which missed. In that order CCSD(T), which lacks that Ti case, is off by 6%, 16%, elevenfold, eightfold and 21%. Four more cases have no calculated rate. Nearly all the rates are of silanes and germanes, and none is of Mo, W, Ru, Rh or Ir, nor of an exchange between centres, a silylation, an addition to an oxo or a transfer of O.", "In 47 random cases with a rate, most of them small, a separate search from other random starts gave one over ten times higher in 1 (2%), by 300,000 times, and over ten times lower in 2.", "DFT refines only the potential's lowest saddle for a stage, unless that fails. ", "No site's model was checked against a measurement on a surface. So a small difference between two sites may be chance."], "molecules": {"CoCp(CO)": {"spin": "triplet", "charges_e": ["Co +0.15"], "dipole_D": 1.0, "symmetry_number": 1}, "Si(OH)2(OSiH3)2": {"spin": "singlet", "reacting_bonds": ["H–O 0.96 Å, order 0.93"], "dipole_D": 1.16, "symmetry_number": 1}, "CoH(OSi(OH)(OSiH3)2)Cp(CO)": {"spin": "singlet", "reacting_bonds": ["Co–H 1.44 Å, order 0.82", "Co–O 1.88 Å, order 0.72"], "charges_e": ["Co +0.13"], "dipole_D": 4.97, "symmetry_number": 1}}, "the_parted_bond_in_the_product": "H–O 2.36 Å, order 0.00", "reaction_enthalpy_at_298_K_kJ_mol": {"ωB97M-V": 7.5, "PW6B95-D3(BJ)": 17.2, "PBE0-D3(BJ)": 24.3, "r²SCAN-D4": -30.9, "range": "55.2 kJ/mol, 276% of their mean size", "signs": "differ"}, "of_which_zero_point_kJ_mol": 4.3, "reaction_entropy_at_298_K_J_mol_K": -225.0, "ωB97M-V_reaction_free_energy_at_1_bar_kJ_mol": {"100 °C": 92.0, "200 °C": 115.3, "300 °C": 138.5, "400 °C": 161.7}, "paths": [{"whole_spin": "singlet", "tries": 336, "path": "The lowest found. A lower one may exist.", "stages": [{"saddle_between": "the reactants' complex and the product, by descents on the potential, whose saddle is like this one", "imaginary_mode_cm-1": "1218i", "enthalpy_over_the_free_reactants_at_298_K_kJ_mol": {"ωB97M-V": 83.0, "PW6B95-D3(BJ)": 86.8, "PBE0-D3(BJ)": 87.4, "r²SCAN-D4": 29.2, "range": "58.2 kJ/mol, 81% of their mean size", "signs": "agree"}, "of_which_zero_point_kJ_mol": -2.7, "entropy_at_298_K_J_mol_K": -217.4, "parting": ["H–O 1.38 Å, order 0.26"], "forming": ["Co–H 1.48 Å, order 0.61", "Co–O 1.93 Å, order 0.52"], "charge_on_the_first_reactants_atoms_e": 0.19, "structure_Å": "Co 0.00 0.00 0.00; C -0.61 1.97 -0.46; H -0.43 2.48 -1.41; C 0.30 1.92 0.66; H 1.27 2.41 0.71; C -0.31 1.18 1.71; H 0.11 0.97 2.69; C -1.55 0.69 1.20; H -2.23 0.02 1.72; C -1.75 1.22 -0.12; H -2.60 1.01 -0.76; C 1.47 -0.16 -0.96; O 2.44 -0.17 -1.56; O 1.33 -3.29 -1.08; H 1.77 -3.64 -1.86; Si -0.23 -2.83 -1.23; O -0.61 -1.83 -0.02; H 0.40 -1.24 0.71; O -0.40 -2.14 -2.70; Si -1.44 -1.04 -3.34; H -1.79 -1.47 -4.72; H -0.80 0.29 -3.40; H -2.68 -0.95 -2.53; O -1.24 -4.11 -1.14; Si -2.44 -4.48 -0.08; H -3.51 -3.45 -0.13; H -3.00 -5.79 -0.49; H -1.91 -4.57 1.30"}]}, {"whole_spin": "triplet", "tries": 336, "path": "The lowest found. A lower one may exist.", "stages": [{"saddle_between": "the reactants' complex and the product, by descents on the potential, whose saddle is like this one", "imaginary_mode_cm-1": "802i", "enthalpy_over_the_free_reactants_at_298_K_kJ_mol": {"ωB97M-V": 112.8, "PW6B95-D3(BJ)": 114.2, "PBE0-D3(BJ)": 113.7, "r²SCAN-D4": 82.4, "range": "31.8 kJ/mol, 30% of their mean size", "signs": "agree"}, "of_which_zero_point_kJ_mol": -9.4, "entropy_at_298_K_J_mol_K": -197.4, "parting": ["H–O 1.63 Å, order 0.12"], "forming": ["Co–H 1.46 Å, order 0.67", "Co–O 2.02 Å, order 0.49"], "charge_on_the_first_reactants_atoms_e": 0.25, "spin_on_them": 2.01, "structure_Å": "Co 0.00 0.00 0.00; C -0.42 2.19 0.00; H -0.21 2.85 -0.84; C 0.46 1.89 1.07; H 1.48 2.27 1.18; C -0.20 0.97 1.94; H 0.20 0.57 2.87; C -1.53 0.78 1.44; H -2.28 0.11 1.87; C -1.66 1.50 0.24; H -2.54 1.52 -0.40; C 1.72 -0.18 -0.79; O 2.79 -0.19 -1.14; O -0.74 -1.86 0.22; H 0.54 -1.07 0.84; Si -0.32 -3.04 -0.77; O 1.32 -3.18 -0.82; H 1.68 -3.93 -1.30; O -0.86 -2.67 -2.29; Si -1.57 -1.23 -2.61; H -0.73 -0.10 -2.09; H -1.65 -1.07 -4.09; H -2.92 -1.10 -2.01; O -0.96 -4.48 -0.36; Si -2.43 -4.88 0.26; H -2.70 -6.30 -0.07; H -3.49 -4.02 -0.33; H -2.43 -4.71 1.74"}], "lowest_complexes_found": [{"what": "the reactants' complex", "enthalpy_over_the_free_reactants_at_298_K_kJ_mol": {"ωB97M-V": -44.2, "PW6B95-D3(BJ)": -44.6, "PBE0-D3(BJ)": -40.1, "r²SCAN-D4": -41.5, "range": "4.5 kJ/mol, 11% of their mean size", "signs": "agree"}, "entropy_at_298_K_J_mol_K": -192.2, "parting": ["H–O 0.96 Å, order 0.90"], "forming": ["Co–H 2.69 Å, order 0.02", "Co–O 2.24 Å, order 0.18"], "charge_on_the_first_reactants_atoms_e": -0.09, "spin_on_them": 1.95}]}], "rates": {"whole_spin": "singlet", "°C": [100, 200, 300, 400], "log10_rate_constant_cm3_per_molecule_and_s": {"ωB97M-V": [-29.0, -26.6, -25.0, -23.9], "PW6B95-D3(BJ)": [-29.5, -27.0, -25.4, -24.2], "PBE0-D3(BJ)": [-29.6, -27.1, -25.4, -24.2], "r²SCAN-D4": [-21.5, -20.7, -20.1, -19.7], "range": [8.1, 6.4, 5.3, 4.5]}, "ωB97M-V_log10_chance_per_collision": [-19.4, -17.1, -15.5, -14.4], "ωB97M-V_limited_at_300_°C_by": "a saddle", "ωB97M-V_tunnelling_factor_at_the_highest_saddle": [3.0, 1.9, 1.5, 1.4]}, "doubts": ["Some of these results are doubtful; see the notes after them."], "notes_on_the_results": {"doubts": ["The rate is the singlet path's, which the reactants in their lowest spins can reach only by a change of spin. That crossing wasn't calculated, and can make it far slower.", "The triplet path, which the reactants enter with no crossing, gives a log10 rate constant of -26.8 at 300 °C in ωB97M-V, which is what would remain if they never crossed on the way in."]}, "run_times": ["search over shapes, conformers and spins, with the learned potential OrbMol-v2, 2 runs (13 to 15 atoms): 54 to 82 s each on 4 vCPUs (AMD EPYC).", "ωB97X-D3(BJ) relaxations and vibrations, and single points in four functionals, in PySCF, 2 runs (13 to 15 atoms): 1,181 to 1,400 s each on 8 vCPUs (AMD EPYC).", "search over shapes, conformers and spins, with the learned potential OrbMol-v2 (28 atoms): 589 s on 16 vCPUs (AMD EPYC).", "ωB97X-D3(BJ) relaxations and vibrations, and single points in four functionals, in PySCF (28 atoms): 9,052 s on 32 vCPUs (AMD EPYC).", "search for a reaction's path, with the learned potential OrbMol-v2, 6 runs (28 atoms): 960 to 1,396 s each on 16 vCPUs (AMD EPYC).", "ωB97X-D3(BJ) saddle search and vibrations, and single points in four functionals, in PySCF, 2 runs (28 atoms): 3,736 to 5,170 s each on 32 vCPUs (AMD EPYC, Intel Xeon).", "ωB97X-D3(BJ) relaxation of a complex, its vibrations, and single points in four functionals, in PySCF (28 atoms): 7,027 s on 32 vCPUs (AMD EPYC)."]}